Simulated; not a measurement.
{"formula": "Gd6RuSi2S14", "space_group": "P3", "property": "magnetic ground state among collinear orders", "method": {"name": "r²SCAN", "program": "dft", "known_error": "On compounds whose moments are Gd's in our tests, it told rightly whether a magnet has a net moment or is an antiferromagnet in 74 of 88, and gave a net moment to 14 of the 68 antiferromagnets. Its competing phases and elements may have used any of our builds. Put on one zero, their energies agreed within 0.13 meV per atom in nine of ten, but about one magnetic run in fifty ended in another state."}, "notes": ["The moments are spins alone, and a site's is that within a sphere whose radius is about 0.4 of its atom's shortest bond.", "A label such as Gd1 counts that element's sites, in the structure's order.", "The gap in r²SCAN is typically 20 to 30% too narrow, by our tests."], "caution": "Some of these results are doubtful; see the notes after them.", "values": {"magnetic_order": "ferrimagnetic", "kind_of_order_is_decided_in_this_method": false, "net_moment_μB_per_formula_unit": 14.0, "magnetisation_T": 0.34, "site_moments_μB": {"Gd1": [6.96, -6.96], "Gd2": [6.96, -6.96]}, "list_of_orders": [{"order": "the ground state's order (spins opposed in 2/3 of the Gd1–Gd2 pairs at 4.16 Å, 2/3 at 4.23 Å, 2/3 of the Gd1–Gd1 pairs at 4.72 Å, 2/3 at 5.33 Å, 2/3 of the Gd2–Gd2 pairs at 5.36 Å and none of the Gd1–Gd2 pairs at 5.45 Å)", "energy_meV_per_magnetic_atom": -1.3}, {"order": "spins opposed in 2/3 of the Gd1–Gd2 pairs at 4.16 Å, 2/3 at 4.23 Å, 2/3 of the Gd1–Gd1 pairs at 4.72 Å, 2/3 at 5.33 Å, 2/3 of the Gd2–Gd2 pairs at 5.36 Å and 1/3 of the Gd1–Gd2 pairs at 5.45 Å", "energy_meV_per_magnetic_atom": -1.3}, {"order": "spins opposed in 2/3 of the Gd1–Gd2 pairs at 4.16 Å, 1/3 at 4.23 Å, 2/3 of the Gd1–Gd1 pairs at 4.72 Å, 2/3 at 5.33 Å, 2/3 of the Gd2–Gd2 pairs at 5.36 Å and 1/3 of the Gd1–Gd2 pairs at 5.45 Å", "energy_meV_per_magnetic_atom": -1.2}, {"order": "parallel spins", "energy_meV_per_magnetic_atom": 0}]}, "structure": {"cell": {"a": 9.904, "c": 5.685}, "sites": [["Gd", "3d", 0.127, 0.3541, 0], ["Gd", "3d", 0.356, 0.2285, 0.492], ["Ru", "1a", 0, 0, 0.2731], ["Si", "1b", "1/3", "2/3", 0.4065], ["Si", "1c", "2/3", "1/3", 0.9111], ["S", "1b", "1/3", "2/3", 0.7747], ["S", "1c", "2/3", "1/3", 0.2795], ["S", "3d", 0.0849, 0.2425, 0.4988], ["S", "3d", 0.1073, 0.5837, 0.2612], ["S", "3d", 0.2405, 0.1518, 0.0371], ["S", "3d", 0.5214, 0.1071, 0.7666]], "relaxed_in": "r²SCAN", "starting_structure": "a guess, made by putting other elements into another crystal's structure, and relaxing or resizing it with learned potentials"}, "ground_state": {"method": "r²SCAN", "program": "dft", "energy_above_hull_meV_per_atom": 0}, "notes_on_the_results": {"notes": ["By their coarse meshes of k-points, the list's energies can be several meV off.", "The magnetic order is undecided, since the lowest states are too close to rank with confidence. One of them has opposed spins and no net moment, and the values are for another. Spins are opposed in 2/3 of the Gd1–Gd2 pairs at 4.16 Å and in 2/3 at 4.23 Å. The pairs that S bridges at over 140° are Gd–S–Gd at 5.33 Å (155°) and 5.36 Å (156°), 2/3 opposed; and Gd–S–Gd at 5.45 to 5.68 Å (141 to 142°), all parallel.", "This is the lowest state found from 17 collinear starts. The list's distances and energies, per Gd, are from rougher runs with fewer k-points, on the structure relaxed from parallel spins. With the full k-points, and relaxed only where that promised a gain, this state lies 1.3 meV per Gd below parallel spins. Relaxing this order promised next to no gain, so its structure is the one to which the parallel start relaxed. The gap depends on the order: in r²SCAN and on the same k-points, another state, with opposed spins and no net moment, has a gap that is 0.06 eV wider. In the rougher runs, an opposed order at −0.9 meV per Gd has a gap in r²SCAN that is 0.15 eV wider than parallel spins'. The list leaves out further states, from −0.9 up."]}}